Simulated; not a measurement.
{"formula": "CuScS2", "space_group": "C2/m", "property": "phonon spectrum", "method": {"name": "harmonic phonons by finite displacements in r²SCAN", "program": "The DFT code for the forces and phonopy 4.13 for the interpolation, with our own scripts for the force constants and sums", "known_error": "In our tests of r²SCAN on insulators without moments, the highest optical frequency at Γ, without any longitudinal shift, was typically 1.3% from the measured one (91 crystals) and the entropy at 298 K 1.2% (62), with nine in ten within about 6 and 4%, but one soft polar mode was 30% too low."}, "notes": ["The force constants are from frozen waves at 6 distinct wavevectors, on a superlattice that is at least 7 Å across.", "The LO–TO splitting is from Born charges and ε∞ found by perturbation theory with r²SCAN.", "The optical frequencies at Γ are without the shift of the longitudinal modes.", "On a superlattice under 10 Å across the displacements may be off by 5% or more, since it has few of the long waves on which they rest.", "The sums over the modes are given whether or not the crystal survives to each temperature, and leave out anharmonicity and thermal expansion.", "An instability between the calculated wavevectors could be missed, as could a weak one to a uniform strain.", "The Debye temperature is that of a Debye spectrum with the same mean frequency, and can lie far from the usual one, which rests on the sound waves.", "The dispersion's lines are in the reciprocal axes of the conventional cell, and run from Γ up to the wave that doubles the primitive cell. A point with * is interpolated, which is least sure for the lowest branches, and can make a real mode imaginary. At ζ = 0 the longitudinal modes have their shift for that direction. On a superlattice under 10 Å across, a low mode with * can be off by half or more, as one was in our test of HfVGe.", "Wavevectors q are in the reciprocal axes of the conventional cell.", "The remaining notes are on the crystal's structure and ground state.", "r²SCAN puts Cu's and Ag's filled d levels too high, so such a compound's gap is typically 0.6 to 1.1 eV too narrow, and can close."], "structure": {"cell": {"a": 13.703, "b": 3.73, "c": 6.441, "beta": 118.02}, "sites": [["Cu", "4i", 0.0573, 0, 0.3806], ["Sc", "4i", 0.2522, 0, 0.2557], ["S", "4i", 0.1316, 0, 0.7979], ["S", "4i", 0.3713, 0, 0.7061]], "relaxed_in": "r²SCAN", "starting_structure": "a guess, made by putting other elements into another crystal's structure, and relaxing or resizing it with learned potentials"}, "values": {"has_imaginary_modes": false, "highest_frequency_cm-1": 389, "optical_frequencies_at_gamma_cm-1": [88, 97, 108, 113, 117, 137, 154, 171, 195, 228, 228, 234, 259, 272, 285, 291, 295, 304, 322, 336, 355], "highest_longitudinal_frequency_at_gamma_cm-1": 376, "frequencies_at_zone_boundary_cm-1": {"q = (1, 0, 0)": [49, 57, 82, 89, 108, 117, 127, 138, 138, 146, 153, 198, 226, 228, 244, 248, 273, 280, 290, 296, 314, 316, 346, 389], "q = (0, 0, 1/2)": [58, 64, 86, 88, 95, 97, 117, 125, 135, 166, 178, 192, 228, 229, 260, 276, 280, 293, 293, 295, 313, 326, 329, 355], "q = (1, 0, 1/2)": [67, 71, 89, 95, 111, 116, 118, 128, 142, 163, 174, 182, 225, 230, 260, 267, 278, 284, 292, 296, 301, 326, 350, 371], "q = (1/2, 1/2, 1/2)": [77, 94, 102, 113, 114, 123, 142, 144, 151, 151, 202, 204, 240, 246, 248, 262, 277, 283, 283, 295, 324, 338, 354, 362], "q = (1/2, 1/2, 0)": [78, 97, 110, 114, 116, 117, 144, 146, 157, 158, 218, 223, 247, 248, 257, 260, 269, 269, 300, 302, 314, 336, 349, 356]}, "dispersion_cm-1": {"(ζ, 0, 0)": {"ζ = 0": [0, 0, 0, 88, 97, 108, 113, 117, 137, 154, 171, 195, 228, 228, 234, 259, 273, 285, 291, 295, 304, 322, 355, 376], "ζ = 1/4*": [19, 20, 42, 88, 96, 104, 117, 118, 137, 154, 170, 195, 227, 228, 235, 258, 273, 284, 291, 295, 306, 323, 352, 379], "ζ = 1/2*": [35, 38, 80, 88, 92, 105, 117, 126, 137, 152, 167, 196, 227, 228, 237, 256, 274, 280, 290, 296, 310, 323, 347, 384], "ζ = 3/4*": [46, 51, 85, 89, 106, 112, 117, 133, 138, 148, 160, 197, 226, 228, 241, 252, 275, 278, 290, 296, 313, 318, 346, 388], "ζ = 1": [49, 57, 82, 89, 108, 117, 127, 138, 138, 146, 153, 198, 226, 228, 244, 248, 273, 280, 290, 296, 314, 316, 346, 389]}, "(0, ζ, 0)": {"ζ = 0": [0, 0, 0, 88, 97, 108, 113, 121, 137, 154, 171, 195, 228, 234, 259, 264, 272, 285, 295, 304, 322, 336, 355, 358], "ζ = 1/4*": [64, 73, 96, 102, 105, 117, 123, 141, 159, 165, 191, 194, 228, 247, 247, 269, 276, 281, 299, 309, 315, 326, 343, 363], "ζ = 1/2*": [78, 96, 109, 111, 117, 119, 145, 145, 156, 159, 219, 222, 243, 248, 261, 261, 268, 270, 295, 305, 315, 336, 349, 356], "ζ = 3/4*": [79, 87, 97, 101, 110, 113, 133, 142, 150, 166, 194, 198, 239, 242, 252, 267, 277, 284, 294, 305, 325, 327, 328, 355], "ζ = 1": [49, 57, 82, 89, 108, 117, 127, 138, 138, 146, 153, 198, 226, 228, 244, 248, 273, 280, 290, 296, 314, 316, 346, 389]}, "(0, 0, ζ)": {"ζ = 0": [0, 0, 0, 88, 97, 108, 113, 117, 137, 154, 171, 195, 228, 228, 259, 272, 285, 291, 295, 304, 306, 324, 355, 362], "ζ = 1/8*": [22, 22, 37, 88, 96, 107, 113, 117, 135, 153, 175, 194, 228, 228, 260, 273, 284, 291, 295, 301, 307, 326, 349, 363], "ζ = 1/4*": [41, 42, 66, 87, 95, 105, 117, 118, 132, 152, 183, 190, 228, 229, 263, 275, 280, 292, 295, 298, 308, 327, 340, 361], "ζ = 3/8*": [54, 57, 81, 87, 95, 100, 117, 127, 130, 158, 184, 190, 228, 229, 263, 275, 279, 293, 295, 296, 311, 326, 333, 357], "ζ = 1/2": [58, 64, 86, 88, 95, 97, 117, 125, 135, 166, 178, 192, 228, 229, 260, 276, 280, 293, 293, 295, 313, 326, 329, 355]}}, "density_of_states": {"bin_width_cm-1": 20, "percent_of_modes": [0, 0, 1, 5, 8, 11, 6, 9, 3, 4, 3, 6, 6, 10, 9, 6, 6, 4, 2, 0]}, "mean_frequency_cm-1": 209, "mean_frequency_by_element_cm-1": {"Cu": 119, "Sc": 203, "S": 258}, "debye_temperature_of_the_mean_frequency_K": 402, "widest_gap_cm-1": 0, "zero_point_energy_meV_per_atom": 39.0, "vibrational_free_energy_meV_per_atom": {"50 K": 39, "100 K": 36, "200 K": 21, "298 K": -4, "600 K": -123, "1000 K": -339}, "vibrational_entropy_J_per_K_mol_atoms": {"50 K": 2.3, "100 K": 8.4, "200 K": 20.1, "298 K": 28.7, "600 K": 45.3, "1000 K": 57.8}, "isochoric_heat_capacity_J_per_K_mol_atoms": {"50 K": 5.2, "100 K": 12.9, "200 K": 20.3, "298 K": 22.6, "600 K": 24.3, "1000 K": 24.7}, "isochoric_specific_heat_at_298_K_J_per_g_K": 0.525, "mean_on_site_force_constant_N_per_m": {"Cu": 65, "Sc": 125, "S": 136}, "rms_displacement_along_one_axis_at_298_K_Å": {"Cu": 0.11, "Sc": 0.085, "S": 0.082}, "rms_displacement_along_one_axis_at_0_K_Å": {"Cu": 0.051, "Sc": 0.047, "S": 0.049}, "rms_displacement_by_axis_at_298_K_Å": {"Cu": {"a": 0.098, "b": 0.106, "c": 0.124}, "Sc": {"a": 0.089, "b": 0.081, "c": 0.083}, "S": {"a": 0.08, "b": 0.082, "c": 0.084}}}, "ground_state": {"method": "r²SCAN", "program": "dft", "energy_above_hull_meV_per_atom": 0, "magnetic_order": "none"}, "notes_on_the_results": {"notes": ["The zone's boundary is listed only where a wave doubles the cell. The softest mode there has 46% of its kinetic energy on Cu, 30% on S and 24% on Sc, and moves the atoms mostly along b. Cu moves furthest.", "The spectrum has no gap wider than 6 cm⁻¹."]}, "run_times": {"this_property": ["r²SCAN single point, 17 runs (8 atoms, 192 k-points): 16 to 30 s each on 4 vCPUs (AMD EPYC), summing to 7.6 min.", "r²SCAN single point, 48 runs (16 atoms, 96 k-points): 10 to 22 s each on 16 vCPUs (AMD EPYC), summing to 12 min.", "r²SCAN DFPT permittivity and Born charges with their ground state (8 atoms, 160 k-points, further k-points of its own for the field's response): 27 s on 16 vCPUs (AMD EPYC).", "phonopy, phonon spectrum and thermal properties from given force constants (8 atoms): 4 s on 4 vCPUs (Intel Xeon).", "phonopy, phonon density of states from given force constants (8 atoms): 3 s on 4 vCPUs (Intel Xeon).", "phonopy, phonon dispersion from given force constants (8 atoms): 1 s on 4 vCPUs (Intel Xeon).", "Together these used 3.7 vCPU-hours."]}}